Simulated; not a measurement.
{"property": "how strain changes a point defect's energies", "host": "rutile GeO2", "formula": "GeO2", "defect": "Al on a site of Ge paired with Al on a site of Ge", "symbol": "Al_Ge–Al_Ge", "method": "Plane-wave PAW DFT, in a supercell of 144 sites with one k-point away from Γ, Gaussian smearing of 0.01 eV and no symmetry, at 0 K and without vibrations, dispersion or spin–orbit coupling. Each charge starts from its own lowest site, structure and spin, which a search of many sites, rebonded shapes and random moves had found in r²SCAN and HSE06, without strain and with an older build. HSE06 relaxed the atoms to 0.005 eV/Å without strain, and to 0.01 at each strain of the series. DD-r²SCAN, r²SCAN and HSEsol each moved the atoms again, without strain. Each method has its own lattice and elastic constants, and its cutoff's middle is 510 eV in HSE06, 570 eV in DD-r²SCAN, 570 eV in r²SCAN and 570 eV in HSEsol. DD-r²SCAN is a dielectric-dependent global hybrid on r²SCAN, whose 24.9% of exact exchange is the inverse of r²SCAN's optical permittivity. G₀W₀ gives only the slope of the host's gap, on r²SCAN's orbitals and lattice and among 4×4×4 k-points, and warned that its gap or screening isn't converged. Each relaxed cell was searched for lower electronic states, with an open shell's net spin held. A strained one starts from the unstrained structure and magnetic order, so another form may come lower under strain. Dipoles come from the stress less the perfect supercell's, averaged over the defect's own symmetry. Charged formation energies have Kumagai and Oba's correction, with r²SCAN's static permittivity and its slope in the strain. Their dipoles take the band edge's own slope, in place of the program's estimated offset.", "known_error": "Against measurements, and as a share of their mean size, HSE06 missed the volumes of 12 dopants in Si, Ge, GaAs and diamond by 20% on average, the pressure shifts of 16 levels in Si, Ge, GaAs and InP by 19%, and the traceless dipoles of 6 defects in Si and diamond by 26%, with every clear sign right. Most of those levels' shifts are largely the band's own. No other host was checked, and so no oxide or nitride.", "definitions": "Strain and stress are positive in tension. The conventional cell's a lies along x and its b in the plane of x and y, and tensors are listed as xx, yy, zz, yz, xz and xy. The elastic dipole is minus the formation energy's slope in the strain, with the atoms' chemical potentials fixed. The relaxation volume is that energy's slope in the pressure, where 1 Å³ is 6.24 meV/GPa. It's the crystal's change of volume at a fixed number of sites. An atom's listed neighbours are only its nearest, and may leave out bonds that are over about a tenth longer. A charged defect's values depend on where its electrons go, and have the Fermi level tied to the valence band's top unless they name the conduction band. Where a strain splits either edge, dipoles and slopes take its mean, while the series takes the highest valence state and the lowest conduction one. Under biaxial strain the crystal is a film on the named plane with a free face, and under uniaxial stress a bar along the named direction with free sides, both by linear elasticity. The values hold only for the printed form and its copies under the host's symmetry. Any form on an unlike site or along an unlike bond wasn't strained, though it can lie close in energy and have slopes of the other sign.", "notes": ["At the charge -2: In the search this pair lay above its separated parts at every Fermi level, so it isn't bound, and would last only while they can't move.", "All the methods share a supercell and k-point that needn't have the host's symmetry. Where an unpaired electron has nearly equal orbitals to choose from, that can pick one or turn the dipole.", "r²SCAN has no value for the charge 0, since its spin was shared out differently.", "r²SCAN has no value for the charge -1, since its spin was shared out differently."], "host_crystal": {"space_group": "P4_2/mnm", "a_b_c_Å": {"HSE06": [4.408, 4.408, 2.861], "DD-r²SCAN": [4.369, 4.369, 2.844], "r²SCAN": [4.412, 4.412, 2.87], "HSEsol": [4.372, 4.372, 2.849]}, "volume_per_atom_Å3": {"HSE06": 9.27, "DD-r²SCAN": 9.05, "r²SCAN": 9.31, "HSEsol": 9.08}, "bulk_modulus_GPa": {"HSE06": 244, "DD-r²SCAN": 274, "r²SCAN": 241, "HSEsol": 263}, "elastic_constants_in_HSE06_GPa": {"C11": 330, "C12": 179, "C13": 183, "C33": 603, "C44": 158, "C66": 261}, "band_gap_eV": {"HSE06": 3.85, "DD-r²SCAN": 5.43, "r²SCAN": 2.5, "HSEsol": 4.06}, "gap_under_pressure_meV_per_GPa": {"HSE06": 52.8, "DD-r²SCAN": 52.1, "r²SCAN": 51.4, "HSEsol": 51.9, "G₀W₀": 64.3}, "dipole_to_add_per_unit_charge_for_the_conduction_band_in_HSE06_eV": [11.6, 11.6, 20.1, 0.0, 0.0, 0.0]}, "states": [{"charge": 0, "net_spin_μB": 2, "structure_in_HSE06": {"point_group_within_0.04_Å": "m", "in_words": "One Al has 6 O at 1.82 to 1.97 Å, and lies 0.15 Å from a site of Ge, which in the perfect crystal has 6 neighbours at a mean 1.89 Å. One Al has 6 O at 1.84 to 2.02 Å, and lies on a site of Ge, which in the perfect crystal has 6 neighbours at a mean 1.88 Å. The largest moments, in μB, are 0.78 on O and 0.76 on O.", "nearest_atoms_Å": ["Al 1.20 -1.20 0.71", "Al -1.20 1.20 -0.71", "O -1.96 1.96 -2.19", "O -1.96 1.96 0.75", "O 2.50 -2.50 0.70", "O 0.25 -1.96 2.13", "O 1.96 -0.25 2.13", "O 0.26 -1.96 -0.73", "O 1.96 -0.26 -0.73", "O -2.40 -0.26 -0.72", "O 0.26 2.40 -0.72", "O -0.23 0.23 0.71", "O -0.24 0.24 -2.14"]}, "Bader_charges_and_volumes_in_HSE06": "Al +2.60 e and 3.1 Å³; Al +2.60 e and 3.1 Å³; the perfect host's Ge +2.64 e and 5.9 Å³; the perfect host's O -1.32 e and 11.0 Å³", "elastic_dipole_eV": {"HSE06": [1.4, 1.4, 1.5, 0.1, -0.1, -8.9], "DD-r²SCAN": [2.5, 2.5, 2.3, 0.0, 0.0, -10.3], "HSEsol": [1.4, 1.4, 1.2, 0.1, -0.1, -8.0]}, "relaxation_volume_Å3": {"HSE06": 0.9, "DD-r²SCAN": 1.5, "HSEsol": 0.8}, "slopes_of_the_formation_energy": {"meV_per_%_of_biaxial_strain": {"(0 0 1)": {"HSE06": -19, "DD-r²SCAN": -36, "HSEsol": -21}}, "meV_per_%_of_strain_under_uniaxial_stress": {"[1 0 0]": {"HSE06": -5, "DD-r²SCAN": -9, "HSEsol": -5}}}}, {"charge": -1, "net_spin_μB": 1, "structure_in_HSE06": {"point_group_within_0.04_Å": "m", "in_words": "One Al has 6 O at 1.83 to 1.97 Å, and lies on a site of Ge, which in the perfect crystal has 6 neighbours at a mean 1.89 Å. One Al has 6 O at 1.84 to 2.01 Å, and lies on a site of Ge, which in the perfect crystal has 6 neighbours at a mean 1.88 Å. The largest moments, in μB, are 0.76 on O.", "nearest_atoms_Å": ["Al 1.17 -1.17 0.74", "Al -1.17 1.17 -0.74", "O 2.47 -2.47 0.74", "O -1.99 1.99 -2.15", "O 0.22 -1.93 -0.68", "O 1.93 -0.22 -0.68", "O 0.22 -1.93 2.16", "O 1.93 -0.22 2.16", "O -1.98 1.98 0.75", "O -0.28 0.28 -2.13", "O -2.46 -0.23 -0.68", "O 0.23 2.46 -0.68", "O -0.25 0.25 0.74"]}, "Bader_charges_and_volumes_in_HSE06": "Al +2.60 e and 3.1 Å³; Al +2.60 e and 3.1 Å³", "elastic_dipole_eV": {"HSE06": [0.0, 0.0, -0.4, 0.3, -0.3, -3.9], "DD-r²SCAN": [0.8, 0.8, 0.1, 0.3, -0.3, -4.6], "HSEsol": [0.2, 0.2, -0.7, 0.3, -0.3, -3.4]}, "relaxation_volume_Å3": {"HSE06": 0.0, "DD-r²SCAN": 0.4, "HSEsol": 0.0}, "relaxation_volume_with_the_Fermi_level_at_the_conduction_band_Å3": {"HSE06": -8.5, "DD-r²SCAN": -7.9, "HSEsol": -8.3}, "slopes_of_the_formation_energy": {"meV_per_%_of_biaxial_strain": {"(0 0 1)": {"HSE06": -2, "DD-r²SCAN": -16, "HSEsol": -7}}, "meV_per_%_of_strain_under_uniaxial_stress": {"[1 0 0]": {"HSE06": -1, "DD-r²SCAN": -4, "HSEsol": -2}}}}, {"charge": -2, "net_spin_μB": 0, "structure_in_HSE06": {"point_group_within_0.1_Å": "m", "in_words": "One Al has 6 O at 1.85 to 1.93 Å, and lies on a site of Ge, which in the perfect crystal has 6 neighbours at a mean 1.89 Å. One Al has 6 O at 1.88 to 1.97 Å, and lies on a site of Ge, which in the perfect crystal has 6 neighbours at a mean 1.88 Å.", "nearest_atoms_Å": ["Al 1.08 -1.08 0.71", "Al -1.08 1.08 -0.71", "O -0.24 0.24 0.71", "O 0.26 -1.98 2.15", "O 0.26 -1.98 -0.73", "O 1.98 -0.26 -0.73", "O 1.98 -0.26 2.15", "O -1.96 1.96 0.71", "O -0.24 0.24 -2.16", "O -1.95 1.95 -2.16", "O -2.46 -0.27 -0.73", "O 0.27 2.46 -0.73", "O 2.48 -2.48 0.70"]}, "Bader_charges_and_volumes_in_HSE06": "Al +2.60 e and 3.1 Å³; Al +2.60 e and 3.1 Å³", "elastic_dipole_eV": {"HSE06": [1.2, 1.2, -0.6, 0.0, 0.0, 0.1], "DD-r²SCAN": [1.9, 1.9, -0.4, 0.0, 0.0, 0.1], "r²SCAN": [1.0, 1.0, -0.9, 0.0, 0.0, 0.1], "HSEsol": [1.6, 1.6, -0.8, 0.0, 0.0, 0.1]}, "relaxation_volume_Å3": {"HSE06": 0.6, "DD-r²SCAN": 0.9, "r²SCAN": 0.5, "HSEsol": 0.7}, "relaxation_volume_with_the_Fermi_level_at_the_conduction_band_Å3": {"HSE06": -16.3, "DD-r²SCAN": -15.8, "r²SCAN": -16.0, "HSEsol": -15.9}, "slopes_of_the_formation_energy": {"meV_per_%_of_biaxial_strain": {"(0 0 1)": {"HSE06": -28, "DD-r²SCAN": -41, "r²SCAN": -26, "HSEsol": -36}}, "meV_per_%_of_strain_under_uniaxial_stress": {"[1 0 0]": {"HSE06": -8, "DD-r²SCAN": -11, "r²SCAN": -7, "HSEsol": -9}}}}], "levels": [{"transition": "(0/-1)", "above_the_valence_band_eV": {"HSE06": 0.24, "DD-r²SCAN": 0.89, "HSEsol": 0.15}, "growth_of_its_distance_from_the_valence_band_meV_per_GPa": {"HSE06": -6, "DD-r²SCAN": -6, "HSEsol": -5}, "growth_of_its_distance_from_the_conduction_band_meV_per_GPa": {"HSE06": 59, "DD-r²SCAN": 59, "HSEsol": 57}}, {"transition": "(-1/-2)", "above_the_valence_band_eV": {"HSE06": 0.86, "DD-r²SCAN": 1.54, "HSEsol": 0.79}, "growth_of_its_distance_from_the_valence_band_meV_per_GPa": {"HSE06": 4, "DD-r²SCAN": 3, "HSEsol": 4}, "growth_of_its_distance_from_the_conduction_band_meV_per_GPa": {"HSE06": 48, "DD-r²SCAN": 49, "HSEsol": 48}}], "agreement_of_the_methods": "Each of the defect's volumes and slopes has 3 to 4 methods. Of the 13 that aren't close to zero, they agree on every sign, and their range is a median 35% of the largest size. They agree on the order of the charges' volumes.", "series_in_HSE06": {"hydrostatic_pressure": {"volume_change_%": [-1.5, 0.0, 1.5], "pressure_GPa": [3.84, 0.0, -3.49], "band_gap_eV": [4.052, 3.854, 3.665], "charge_0": {"change_in_formation_energy_meV": [19, 0, -24], "mean_distance_from_Al_to_its_6_nearest_O_Å": [1.885, 1.894, 1.905]}, "charge_-1": {"change_in_formation_energy_meV": [-2, 0, -2], "mean_distance_from_Al_to_its_6_nearest_O_Å": [1.881, 1.892, 1.902]}, "charge_-2": {"change_in_formation_energy_meV": [16, 0, -20], "mean_distance_from_Al_to_its_6_nearest_O_Å": [1.887, 1.897, 1.908]}, "(0/-1)_above_the_valence_band_eV": [0.222, 0.242, 0.264], "(-1/-2)_above_the_valence_band_eV": [0.878, 0.861, 0.844]}, "biaxial_strain_on_(0 0 1)": {"strain_%": [-2.0, -1.0, 0.0, 1.0, 2.0], "stress_GPa": [-8.97, -4.23, 0.0, 3.73, 6.98], "volume_change_per_unit_strain": 1.39, "band_gap_eV": [4.126, 3.977, 3.854, 3.756, 3.685], "rise_of_the_valence_top_beyond_its_mean_slope_meV": [-15, -4, 0, -4, -15], "charge_0": {"change_in_formation_energy_meV": [42, 20, 0, -19, -38], "mean_distance_from_Al_to_its_6_nearest_O_Å": [1.879, 1.887, 1.894, 1.902, 1.909]}, "charge_-1": {"change_in_formation_energy_meV": [17, 6, 0, -2, -2], "mean_distance_from_Al_to_its_6_nearest_O_Å": [1.876, 1.884, 1.892, 1.899, 1.907]}, "charge_-2": {"change_in_formation_energy_meV": [73, 34, 0, -30, -53], "mean_distance_from_Al_to_its_6_nearest_O_Å": [1.881, 1.889, 1.897, 1.905, 1.913]}, "(0/-1)_above_the_valence_band_eV": [0.218, 0.228, 0.242, 0.259, 0.278], "(-1/-2)_above_the_valence_band_eV": [0.917, 0.889, 0.861, 0.834, 0.81]}, "uniaxial_stress_along_[1 0 0]": {"strain_%": [-1.0, 0.0, 1.0], "stress_GPa": [-2.19, 0.0, 2.19], "volume_change_per_unit_strain": 0.38, "band_gap_eV": [3.891, 3.854, 3.829], "rise_of_the_valence_top_beyond_its_mean_slope_meV": [-7, 0, -6], "charge_0": {"change_in_formation_energy_meV": [5, 0, -6], "mean_distance_from_Al_to_its_6_nearest_O_Å": [1.893, 1.894, 1.897]}, "charge_-1": {"change_in_formation_energy_meV": [8, 0, 5], "mean_distance_from_Al_to_its_6_nearest_O_Å": [1.889, 1.892, 1.894]}, "charge_-2": {"change_in_formation_energy_meV": [22, 0, 4], "mean_distance_from_Al_to_its_6_nearest_O_Å": [1.895, 1.897, 1.9]}, "(0/-1)_above_the_valence_band_eV": [0.245, 0.242, 0.253], "(-1/-2)_above_the_valence_band_eV": [0.876, 0.861, 0.86]}}, "run_times": ["HSE06 relaxation and search for lower states of the perfect supercell, in the DFT code (144 atoms): 21 s on one H200.", "HSE06 relaxation and search for lower states, in the DFT code, 3 runs (144 atoms): 25 to 30 s each on one H100.", "HSE06 relaxations and searches for lower states under strain of the perfect supercell, in the DFT code, 2 runs (144 atoms): 35 to 42 s each on one H200.", "HSE06 relaxations and searches for lower states under strain of the perfect supercell, in the DFT code (144 atoms): 75 s on one H100.", "HSE06 relaxations and searches for lower states under strain, in the DFT code, 3 runs (144 atoms): 143 to 165 s each on one H100.", "DD-r²SCAN relaxation and search for lower states of the perfect supercell, in the DFT code (144 atoms): 28 s on one H200.", "DD-r²SCAN relaxation and search for lower states, in the DFT code, 3 runs (144 atoms): 32 to 37 s each on one H100.", "r²SCAN relaxation and search for lower states of the perfect supercell, in the DFT code (144 atoms): 155 s on 8 vCPUs (Intel Xeon).", "r²SCAN relaxation and search for lower states, in the DFT code, 3 runs (144 atoms): 159 to 340 s each on 8 vCPUs (AMD EPYC 9755).", "HSEsol relaxation and search for lower states of the perfect supercell, in the DFT code (144 atoms): 31 s on one H200.", "HSEsol relaxation and search for lower states, in the DFT code, 3 runs (144 atoms): 35 to 46 s each on one H100."]}